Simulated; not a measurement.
{"formula": "RbAlP2O7", "space_group": "P-1", "property": "Bader charges", "method": {"name": "r²SCAN, with Bader's analysis of the density", "program": "our DFT code", "known_error": "In our tests on over 100 crystals, our DFT code's and VASP's mean charges of an element differed by 0.01 e in the median, and by about 0.3 e at most, in perchlorates, where our DFT code's match a calculation with all the electrons."}, "notes": ["A Bader charge is not an oxidation state: in a salt it's usually smaller, and in an alloy it also counts how the atoms share the space.", "Our own script averages the atoms' charges, and gives any maximum of the density on a bond between two like atoms of a non-metal or metalloid to those atoms.", "The remaining notes are on the crystal's structure and ground state.", "The gap in r²SCAN is typically 20 to 30% too narrow, by our tests."], "structure": {"cell": {"a": 6.108, "b": 6.143, "c": 8.039, "alpha": 97.05, "beta": 101.93, "gamma": 103.85}, "sites": [["Rb", "1a", 0, 0, 0], ["Rb", "1b", 0, 0, 0.5], ["Al", "2i", 0.3695, 0.6753, 0.2345], ["P", "2i", 0.1887, 0.4772, 0.8153], ["P", "2i", 0.4902, 0.2321, 0.3321], ["O", "2i", 0.0654, 0.6477, 0.2608], ["O", "2i", 0.2414, 0.6203, 0.9919], ["O", "2i", 0.2498, 0.6518, 0.685], ["O", "2i", 0.3301, 0.3057, 0.8009], ["O", "2i", 0.3312, 0.3622, 0.2433], ["O", "2i", 0.4184, 0.9897, 0.2345], ["O", "2i", 0.4961, 0.7515, 0.4778]], "relaxed_in": "r²SCAN", "starting_structure": "a guess, made by putting other elements into another crystal's structure, and relaxing or resizing it with learned potentials"}, "values": {"mean_charges_e": {"Rb": 0.9, "Al": 2.63, "P": 3.89, "O": -1.62}, "mean_basin_volumes_Å3": {"Rb": 25.4, "Al": 3.2, "P": 2.7, "O": 15.2}}, "ground_state": {"method": "r²SCAN", "program": "our DFT code", "energy_above_hull_meV_per_atom": 0, "magnetic_order": "none"}, "run_times": {"this_property": ["Our DFT code, r²SCAN single point with Bader charges (22 atoms, 144 k-points): 29 s on 16 vCPUs (Intel Xeon)."]}}